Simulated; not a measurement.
{"formula": "CsAgNpSe3", "space_group": "Cmcm", "property": "Bader charges", "method": {"name": "r²SCAN+rVV10, with Bader's analysis of the density", "program": "our DFT code", "known_error": "In our tests on over 100 crystals, our DFT code's and VASP's mean charges of an element differed by 0.01 e in the median, and by about 0.3 e at most, in perchlorates, where our DFT code's match a calculation with all the electrons."}, "notes": ["Sites are numbered by element in the order of the structure's list, and are given only where an element's atoms differ by 0.05 e or more.", "A Bader charge is not an oxidation state: in a salt it's usually smaller, and in an alloy it also counts how the atoms share the space.", "Our own script averages the atoms' charges, and gives any maximum of the density on a bond between two like atoms of a non-metal or metalloid to those atoms.", "The values leave out spin–orbit coupling.", "The remaining notes are on the crystal's structure and ground state.", "A partly filled 5f shell has several states in r²SCAN, and a calculation can end in one that is up to 0.1 eV per atom above the lowest, with another gap and another ranking of the magnetic orders.", "The ground state's moments on neptunium are the spins alone, without the orbital moments that spin–orbit coupling brings. The real moments on neptunium, and their order, may be quite different, or they may vanish.", "r²SCAN puts the filled 5f levels of neptunium too high and the empty ones too low, so the real gap may be much wider than r²SCAN's.", "With spin–orbit coupling a gap in r²SCAN+rVV10 is usually too narrow, so it needn't be nearer the real one than the gap without.", "r²SCAN+rVV10 can choose the wrong magnetic order, or give one to a crystal that really has none."], "caution": "The crystal's structure or ground state is in some doubt; see the notes after the results.", "values": {"mean_charges_e": {"Cs": 0.8, "Ag": 0.18, "Np": 1.89, "Se": -0.95}, "charges_of_unlike_sites_e": {"Se1": -0.91, "Se2": -0.98}, "mean_basin_volumes_Å3": {"Cs": 36.9, "Ag": 20.6, "Np": 20.2, "Se": 33.8}}, "structure": {"cell": {"a": 4.237, "b": 15.598, "c": 10.841}, "sites": [["Cs", "4c", 0, 0.255, 0.25], ["Ag", "4c", 0, 0.5421, 0.25], ["Np", "4a", 0, 0, 0], ["Se", "4c", 0, 0.9409, 0.25], ["Se", "8f", 0, 0.3795, 0.5395]], "relaxed_in": "r²SCAN+rVV10", "starting_structure": "a guess, made by putting other elements into another crystal's structure, and relaxing or resizing it with learned potentials"}, "ground_state": {"method": "r²SCAN+rVV10", "program": "our DFT code", "energy_above_hull_meV_per_atom": 0, "magnetic_order": "ferromagnetic", "kind_of_order_is_decided_in_this_method": false}, "notes_on_the_results": {"notes": ["The remaining notes are on the crystal's structure and ground state.", "The magnetic order is undecided, since the states that were compared may fill their orbitals differently."]}, "run_times": {"this_property": ["Our DFT code, r²SCAN+rVV10 single point with Bader charges (12 atoms, 288 k-points, spin-polarised): 11 min on 16 vCPUs (Intel Xeon)."]}}